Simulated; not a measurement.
{"series": "Selective deposition: Mo(cht)(CO)₃ [tricarbonyl(cycloheptatriene)molybdenum] on a layer of BuPO₃H₂ [butylphosphonic acid] on each surface", "what_changes": "the surface", "about": "These values are gathered from the members' own records, and the series may have further members that aren't given here. A pair of members is compared in the methods that have both. The methods disagree on it if two put it in opposite orders, each by more than any stated margin, and it's otherwise too close to tell if one is within that margin. Signs are counted likewise. A percentage is null where the mean size is within the margin. Agreement between methods doesn't show that they're right.", "quantities": [{"quantity": "the whole precursor's adsorption energy on the full layer, in eV", "methods_and_checks": ["Plane-wave PAW DFT on slabs in the DFT code. Learned potentials proposed the structures, r²SCAN+rVV10 converged them, and any other method is a single point on those. Energies have no zero-point terms. Each member has the fastest of its searched reactions, by transition-state theory at 250 °C and 10 Pa, so the sort can change along the series. A product can fall back until its by-product leaves, or until a further step uses it up, which is assumed to take a second. An H atom that splits off an arriving molecule on a metal is assumed not to return. The layer is one packing in a small periodic cell, on an ideal slab, and a missing molecule repeats in every cell. A real layer has a range of gaps, and boundaries and dirt, and can spread aside to make room. A co-reactant can also change it, as by hydrolysing a silane's remaining ligands. So these numbers don't say whether a real film grows. No barrier in a layer has been checked against a measurement. Forty cases on layers were searched again, from another seed and with twice the effort. In r²SCAN+rVV10, 76 bound states moved by 0.06 eV on average (5% of the binding), and three were lower by 0.2 to 0.9 eV. 126 reactions' tops moved by 0.15 eV (13% of their mean distance from the gas's level): 12 were lower by 0.2 to 1.3 eV, and 14 higher by 0.2 to 1.0. So the fastest rate at 250 °C moved over a hundredfold on 17 of 75 faces. Both searches share their potentials and their rules for sites, and can miss the same path. These are calculated steps on ideal slabs, and no forecast of whether or where a film grows, even where the methods agree. A rule that we built on such steps called 22 of 50 published cases of selective deposition rightly (44%), where always saying “no selectivity” gets 25."], "members": [{"member": "amorphous Al₂O₃ with 7.2 OH per nm²", "r²SCAN+rVV10": -0.77, "rev-vdW-DF2": -0.65, "optB88-vdW": -0.96, "HSE06-D3(BJ)": -0.72}, {"member": "amorphous SiO₂ with 4.1 OH per nm²", "r²SCAN+rVV10": -0.76, "rev-vdW-DF2": -0.68, "optB88-vdW": -0.98, "HSE06-D3(BJ)": -0.78, "ωB97M-V": -0.82}]}, {"quantity": "the energy of the fastest reaction's top on the full layer, from the reactants, in eV"}, {"quantity": "the whole precursor's adsorption energy on the layer with one molecule missing, in eV", "methods_and_checks": ["Plane-wave PAW DFT on slabs in the DFT code. Learned potentials proposed the structures, r²SCAN+rVV10 converged them, and any other method is a single point on those. Energies have no zero-point terms. Each member has the fastest of its searched reactions, by transition-state theory at 250 °C and 10 Pa, so the sort can change along the series. A product can fall back until its by-product leaves, or until a further step uses it up, which is assumed to take a second. An H atom that splits off an arriving molecule on a metal is assumed not to return. The layer is one packing in a small periodic cell, on an ideal slab, and a missing molecule repeats in every cell. A real layer has a range of gaps, and boundaries and dirt, and can spread aside to make room. A co-reactant can also change it, as by hydrolysing a silane's remaining ligands. So these numbers don't say whether a real film grows. No barrier in a layer has been checked against a measurement. Forty cases on layers were searched again, from another seed and with twice the effort. In r²SCAN+rVV10, 76 bound states moved by 0.06 eV on average (5% of the binding), and three were lower by 0.2 to 0.9 eV. 126 reactions' tops moved by 0.15 eV (13% of their mean distance from the gas's level): 12 were lower by 0.2 to 1.3 eV, and 14 higher by 0.2 to 1.0. So the fastest rate at 250 °C moved over a hundredfold on 17 of 75 faces. Both searches share their potentials and their rules for sites, and can miss the same path. These are calculated steps on ideal slabs, and no forecast of whether or where a film grows, even where the methods agree. A rule that we built on such steps called 22 of 50 published cases of selective deposition rightly (44%), where always saying “no selectivity” gets 25."], "members": [{"member": "amorphous Al₂O₃ with 7.2 OH per nm²", "r²SCAN+rVV10": -0.76, "rev-vdW-DF2": -0.68, "optB88-vdW": -1.0, "HSE06-D3(BJ)": -0.75, "ωB97M-V": -0.87}, {"member": "amorphous SiO₂ with 4.1 OH per nm²", "r²SCAN+rVV10": -0.64, "rev-vdW-DF2": -0.58, "optB88-vdW": -1.03, "HSE06-D3(BJ)": -0.71, "ωB97M-V": -0.78}]}, {"quantity": "the energy of the fastest reaction's top on the layer with one molecule missing, from the reactants, in eV"}]}